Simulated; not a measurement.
{"series": "Core-level shifts of the host's atoms around a guest on a site of N next to As on a site of N in wurtzite GaN", "what_changes": "the guest and the charge, and with them at times the shape or the kind of site", "about": "These values are gathered from the members' own records, and the series may have further members that aren't given here. A pair of members is compared in the methods that have both. The methods disagree on it if two put it in opposite orders, each by more than any stated margin, and it's otherwise too close to tell if one is within that margin. Signs are counted likewise. A percentage is null where the mean size is within the margin. Agreement between methods doesn't show that they're right.", "quantities": [{"quantity": "the Ga 2p shift of the defect's own Ga, or else of the one whose bonds it changes most, or if our count of bonds finds none, of the one within 5.5 Å that has the largest initial-state shift, against its own site in the perfect crystal (or, if it's on none, the mean of the sites), in eV", "methods_and_checks": ["Each is a ΔSCF shift in VASP, with a whole core hole, on r²SCAN's structure in a cell of 156 sites, and is positive for a higher binding energy. A small v is a vacancy. This method missed its lab check: r²SCAN's shifts of hosts' atoms were a mean 56% off those measured for the same bonds at surfaces, at interfaces and in films, mostly too large at charged defects and too small at neutral ones, and its shifts of guests were 89% off. That of Si–H in silicon had the wrong sign, and no metal's line was checked."], "members": [{"member": "As_N–As_N(+2)", "note": "The Ga is on or near a site of its own, 2.3 Å from the nearest part of the defect, and has 2 N at 1.85 Å, 2 As at 2.33 Å and 1 Ga at 2.70 Å.", "r²SCAN": 1.27, "HSE06": 1.36, "PBEsol": 1.21}, {"member": "As_N–As_N(0)", "note": "The Ga is on or near a site of its own, 2.3 Å from the nearest part of the defect, and has 2 N at 1.91 Å and 2 As at 2.25 to 2.26 Å.", "r²SCAN": -0.32, "HSE06": -0.33, "PBEsol": -0.29}], "agreement": {"margin": 0.1, "all methods": {"on_each_member's_sign": {"agree": 2, "disagree": 0}, "on_each_pair's_order": {"agree": 1, "disagree": 0}}, "HSE06 against r²SCAN": {"on_each_member's_sign": {"agree": 2, "disagree": 0}, "on_each_pair's_order": {"agree": 1, "disagree": 0}, "mean_difference": 0.04, "mean_absolute_difference_as_percent_of_the_mean_size": 6.3, "mean_absolute_difference_in_changes_between_members_as_percent_of_their_mean_size": 6.3}, "PBEsol against r²SCAN": {"on_each_member's_sign": {"agree": 2, "disagree": 0}, "on_each_pair's_order": {"agree": 1, "disagree": 0}, "mean_difference": -0.015, "mean_absolute_difference_as_percent_of_the_mean_size": 5.7, "mean_absolute_difference_in_changes_between_members_as_percent_of_their_mean_size": 5.7}}}, {"quantity": "the N 1s shift of any N that is bonded to H, or else of the defect's own N, or else of the one whose bonds it changes most, or if our count of bonds finds none, of the one within 5.5 Å that has the largest initial-state shift, against its own site in the perfect crystal (or, if it's on none, the mean of the sites), in eV", "methods_and_checks": ["Each is a ΔSCF shift in VASP, with a whole core hole, on r²SCAN's structure in a cell of 156 sites, and is positive for a higher binding energy. A small v is a vacancy. This method missed its lab check: r²SCAN's shifts of hosts' atoms were a mean 56% off those measured for the same bonds at surfaces, at interfaces and in films, mostly too large at charged defects and too small at neutral ones, and its shifts of guests were 89% off. That of Si–H in silicon had the wrong sign, and no metal's line was checked."], "members": [{"member": "As_N–As_N(+2)", "note": "The N is on or near a site of its own, 3.5 Å from the nearest part of the defect, and has 4 Ga at 1.91 to 1.98 Å. It was chosen for its initial-state shift.", "r²SCAN": 0.81, "HSE06": 0.83, "PBEsol": 0.79}, {"member": "As_N–As_N(0)", "note": "The N is on or near a site of its own, 3.4 Å from the nearest part of the defect, and has 4 Ga at 1.91 to 1.95 Å. It was chosen for its initial-state shift.", "r²SCAN": -0.12, "HSE06": -0.12, "PBEsol": -0.11}], "agreement": {"margin": 0.1, "all methods": {"on_each_member's_sign": {"agree": 2, "disagree": 0}, "on_each_pair's_order": {"agree": 1, "disagree": 0}}, "HSE06 against r²SCAN": {"on_each_member's_sign": {"agree": 2, "disagree": 0}, "on_each_pair's_order": {"agree": 1, "disagree": 0}, "mean_difference": 0.01, "mean_absolute_difference_as_percent_of_the_mean_size": 2.2, "mean_absolute_difference_in_changes_between_members_as_percent_of_their_mean_size": 2.2}, "PBEsol against r²SCAN": {"on_each_member's_sign": {"agree": 2, "disagree": 0}, "on_each_pair's_order": {"agree": 1, "disagree": 0}, "mean_difference": -0.005, "mean_absolute_difference_as_percent_of_the_mean_size": 3.2, "mean_absolute_difference_in_changes_between_members_as_percent_of_their_mean_size": 3.2}}}]}